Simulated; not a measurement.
{"material": "amorphous Si₇₅Sr₁₉Ti₆ oxide", "family": "silicate, aluminate and oxynitride glasses", "design": {"Al": 0, "Mg": 0, "Sr": 19, "La": 0, "Y": 0, "Sc": 0, "Ta": 0, "Ti": 6, "nitrogen": 0}, "nominal_atomic_percent": {"Si": 26.69, "Sr": 6.76, "Ti": 2.13, "O": 64.41}, "method": "One small cell of this glass, which a learned potential quenched from the melt. r²SCAN in the DFT code relaxed the atoms without spin, in a cell whose volume the potential had set, and HSE06 was run on the result. A gap lies between a cell's highest filled and lowest empty levels at Γ, so tail and defect states count. The formation energy is from the elements' crystals and O₂ and N₂ molecules, with no correction. The quench is many orders of magnitude faster than any real melt's, and the glass has no hydrogen or pores, so a deposited film may be denser or lighter. This composition may crystallise or unmix when it is really melted.", "check_against_measurements": "None of these values has been checked against measurements.", "atoms_in_the_cell": {"O": 52, "Si": 22, "Sr": 6, "Ti": 1}, "shows_crystalline_order": false, "formation_energy_ev_per_atom": -2.997, "r2scan_gap_ev": 3.878, "hse06_gap_ev": 5.229, "relaxation": {"converged": true, "steps": 11, "energy_change_ev": -0.144, "largest_force_left_ev_per_angstrom": 0.034}, "structure_from_the_learned_potential": {"cubic_cell_side_angstrom": 10.733, "positions_angstrom": {"O": [[5.689, 10.03, 5.99], [9.478, 2.534, 3.645], [4.506, 0.683, 7.858], [3.938, 8.942, 4.192], [0.742, 0.352, 4.88], [3.031, 2.017, 0.938], [2.754, 8.136, 9.342], [7.13, 2.351, 2.452], [0.548, 1.291, 0.116], [1.156, 3.791, 0.14], [7.85, 0.539, 4.265], [1.998, 8.122, 1.293], [2.057, 7.057, 7.002], [3.775, 6.425, 0.287], [5.151, 0.386, 3.444], [7.227, 0.898, 7.478], [8.794, 0.74, 0.824], [0.252, 4.863, 3.555], [10.689, 4.773, 8.644], [6.911, 3.008, 10.304], [3.58, 0.632, 5.402], [7.118, 5.772, 4.585], [7.166, 8.118, 0.094], [5.829, 6.612, 1.82], [5.953, 4.593, 6.744], [4.281, 4.457, 1.958], [9.869, 1.578, 6.669], [6.462, 9.203, 2.266], [9.411, 0.015, 8.698], [10.281, 9.463, 10.722], [6.461, 6.724, 8.704], [1.161, 6.299, 10.425], [6.272, 9.421, 8.57], [0.419, 8.79, 8.273], [1.133, 2.588, 2.51], [0.866, 2.919, 5.142], [9.597, 6.867, 4.673], [8.682, 8.223, 8.84], [8.182, 7.211, 2.498], [1.544, 8.892, 3.542], [0.285, 10.714, 2.21], [8.595, 4.641, 6.506], [8.822, 9.951, 6.297], [5.731, 0.602, 0.85], [7.146, 3.088, 4.893], [2.689, 9.635, 7.23], [7.456, 8.471, 4.657], [9.709, 9.43, 3.88], [3.431, 6.899, 2.884], [2.725, 4.648, 8.934], [3.878, 9.557, 1.771], [1.815, 1.39, 7.098]], "Si": [[1.247, 4.833, 9.588], [1.482, 2.39, 0.886], [1.937, 8.355, 7.909], [5.927, 10.619, 7.512], [2.42, 7.299, 10.707], [7.071, 8.106, 9.194], [4.629, 10.258, 4.765], [6.9, 7.779, 1.633], [9.893, 9.256, 9.142], [7.189, 4.539, 5.722], [10.307, 0.178, 0.776], [3.125, 0.418, 6.976], [8.807, 0.493, 7.285], [0.182, 3.296, 3.649], [8.384, 9.801, 4.748], [4.319, 6.04, 1.814], [0.437, 10.069, 3.663], [3.008, 8.517, 2.767], [0.618, 1.54, 5.985], [5.297, 10.29, 2.002], [7.913, 2.132, 3.852], [8.094, 7.015, 4.203]], "Sr": [[0.029, 6.968, 2.486], [3.757, 2.535, 3.224], [4.314, 6.073, 7.638], [8.106, 4.766, 8.772], [0.122, 5.509, 6.2], [4.372, 3.419, 10.361]], "Ti": [[7.231, 1.714, 0.749]]}}, "structure_relaxed_by_dft": {"cubic_cell_side_angstrom": 10.733, "positions_angstrom": {"O": [[5.683, 10.037, 5.968], [9.499, 2.574, 3.662], [4.515, 0.652, 7.853], [3.917, 8.955, 4.206], [0.725, 0.303, 4.9], [3.079, 2.095, 0.957], [2.751, 8.074, 9.349], [7.178, 2.392, 2.436], [0.617, 1.307, 0.13], [1.168, 3.818, 0.177], [7.886, 0.548, 4.255], [2.001, 8.101, 1.308], [2.012, 7.039, 7.014], [3.715, 6.35, 0.337], [5.132, 0.399, 3.452], [7.22, 0.915, 7.459], [8.84, 0.798, 0.796], [0.359, 4.835, 3.609], [10.659, 4.753, 8.668], [6.924, 2.989, 10.343], [3.555, 0.62, 5.418], [7.105, 5.778, 4.53], [7.154, 8.183, 0.072], [5.803, 6.675, 1.775], [5.832, 4.609, 6.597], [4.34, 4.492, 2.056], [9.857, 1.56, 6.667], [6.456, 9.236, 2.261], [9.366, 0.003, 8.685], [10.302, 9.507, 10.704], [6.498, 6.692, 8.718], [1.117, 6.303, 10.435], [6.311, 9.39, 8.506], [0.427, 8.813, 8.275], [1.161, 2.566, 2.533], [0.893, 2.87, 5.171], [9.586, 6.84, 4.614], [8.717, 8.187, 8.858], [8.172, 7.226, 2.452], [1.531, 8.872, 3.553], [0.294, 10.725, 2.217], [8.525, 4.674, 6.496], [8.791, 9.925, 6.283], [5.711, 0.624, 0.858], [7.151, 3.076, 4.894], [2.722, 9.587, 7.25], [7.45, 8.464, 4.622], [9.698, 9.406, 3.866], [3.432, 6.912, 2.924], [2.701, 4.677, 8.937], [3.874, 9.555, 1.779], [1.796, 1.323, 7.13]], "Si": [[1.226, 4.835, 9.596], [1.52, 2.422, 0.908], [1.932, 8.324, 7.929], [5.94, 10.607, 7.489], [2.398, 7.267, 10.72], [7.1, 8.083, 9.177], [4.606, 10.265, 4.761], [6.895, 7.823, 1.611], [9.892, 9.266, 9.142], [7.143, 4.556, 5.682], [10.345, 0.213, 0.766], [3.122, 0.379, 6.991], [8.79, 0.472, 7.26], [0.229, 3.277, 3.675], [8.377, 9.789, 4.722], [4.316, 6.062, 1.858], [0.422, 10.042, 3.658], [2.996, 8.518, 2.769], [0.614, 1.494, 6.0], [5.282, 10.311, 2.005], [7.939, 2.147, 3.848], [8.091, 7.009, 4.155]], "Sr": [[0.045, 6.867, 2.455], [3.776, 2.582, 3.261], [4.307, 6.11, 7.584], [8.152, 4.699, 8.781], [0.078, 5.528, 6.211], [4.366, 3.592, 10.421]], "Ti": [[7.236, 1.703, 0.76]]}}, "run_times": ["a learned potential's quench at 7 K/ps in LAMMPS, 4 melts to a run, 4 runs (399 to 402 atoms): 3,385 to 3,914 s each on 4 vCPUs (AMD EPYC).", "a learned potential's quench of 6 small cells in LAMMPS (79 atoms): 264 s on 4 vCPUs (AMD EPYC).", "r²SCAN relaxation, 6 runs (79 to 81 atoms): 48 to 119 s each on 16 vCPUs (Intel Xeon).", "r²SCAN single point, 6 runs (79 to 81 atoms): 8 to 14 s each on 16 vCPUs (Intel Xeon).", "HSE06 single point, 6 runs (79 to 81 atoms): 15 to 27 s each on 16 vCPUs (Intel Xeon)."]}